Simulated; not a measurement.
{"material": "Pm-3n Nb₃Pt(110) on F-43m CdTe(110)", "family": "metals on semiconductors and insulators", "design": {"substrate": "CdTe", "film": "Nb3Pt", "fit": 1}, "method": "One abrupt interface between two stoichiometric slabs in vacuum, at 0 K, with the film strained to the substrate. Each crystal was relaxed beforehand in r²SCAN+rVV10 in VASP. The learned potential PET-MAD ranked its faces and endings, and with D3 chose the arrangement, and but for a ferromagnet set the film's thinning and inner displacements and each slab's far face, which DFT holds as they are. r²SCAN+rVV10 in our DFT code (PAW, 480 eV, dipole correction) relaxed up to 6 Å on each side of the interface, and the same atoms of each slab alone, for up to three pairs of endings. The values are those of the pair with the highest work of separation less what its two cuts cost in the potential. Band edges are those of the unstrained bulk crystals in HSE06, plus any spin–orbit shift from r²SCAN in VASP, lined up by the atoms' potentials in each slab's middle, and followed to the interface along any field there.", "check_against_measurements": {"summary": "The barriers were compared with published measurements on 249 pairs, whatever face was measured and with a pair's two barriers related by its measured gap, and were 0.45 eV off for electrons and 0.53 for holes (root mean square), with the largest misses on wide gaps. Their differences between two substrates under one metal beat predicting none, though for electrons only narrowly without the gaps of over 5 eV, but those between two metals on one substrate didn't: they were 0.44 eV off against 0.38, though 70% of those measured at 0.2 eV or more had the right sign. The works were compared with those of 62 pairs, mostly from liquid drops on ceramics or glass and then raised by 28% (the median by which the solid metals' calculated surface energies exceed their liquids' measured surface tensions), and were 0.76 J/m² too high on average, most of all on nitrides, SiC and diamond, and their differences were worse than predicting none (1.04 against 0.54 J/m²). The dipole is unchecked. Where two metals' barriers were calculated to differ by 0.65 eV or more, the measured difference was typically a third of that, so a ranking of metals is the calculation's, and may not hold in real contacts. The 25 electron barriers that were calculated at 0.6 eV or less, with 1.5 eV or more for holes, were 0.5 eV too low on average. About a fifth of the library was added after this comparison: most of its magnets, ordered alloys and semimetals, every crystal of over 24 atoms, and those with Pr, Nd or a noble gas. Eleven electron barriers with those metals, seven of them Cr's, were then 0.77 eV off, or 0.43 without Cr on BN, which was 2.2 eV too low. Three more were stopped unfinished.", "properties": {"electron barrier": {"bar": "missed, with an error in a change of substrate of 0.63 eV, against a bar of 0.40 and 1.31 for predicting no change", "least_change_taken_as_resolved": "0.65 eV"}, "hole barrier": {"bar": "missed, with an error in a change of substrate of 0.80 eV, against a bar of 0.40 and 1.71 for predicting no change", "least_change_taken_as_resolved": "0.8 eV"}}, "failed": {"a barrier's change between two metals on one substrate": "an error of 0.44 eV, against a bar of 0.40 and 0.38 for predicting no change", "work of separation": "an error in a change of 1.04 J/m², against a bar of 0.45 and 0.54 for predicting no change"}}, "known_limit": "Against measurements of liquid metals on crystals with a gap, this method's works of separation did worse than predicting no change. They are those of ideal, clean faces, and can be many times the measured ones, above all on diamond, SiC and nitrides. Where a line on other endings gives only their values, their warnings weren't printed. Such an ending may have a field, charge in its bands, next to no gap or rearranged atoms, as about half of those in a test of junctions did. Our DFT code often warns that a k-mesh, which is shifted off Γ, lacks the crystal's symmetry. For 107 bulk crystals with that warning, the HSE06 gaps were within 0.1 eV of VASP's. Its effect on the slabs is untested.", "warnings": ["Nothing tests whether the two crystals would react, or whether this interface could be grown. Other faces, endings or oxygen contents can give very different values."], "caution": "Some of these results are doubtful; see the notes after them.", "substrate": {"formula": "CdTe", "space_group": "F-43m", "lattice_lengths_A": [6.527, 6.527, 6.527], "face": "(110)", "cells_in_the_ending": 1, "outer_planes_before_relaxing": "CdTe, CdTe at 2.3 Å", "hse06_gap_eV": 1.29, "spin_orbit_coupling_included": true, "bare_ionisation_energy_eV": 5.45, "bare_electron_affinity_eV": 4.16}, "film": {"formula": "Nb3Pt", "space_group": "Pm-3n", "lattice_lengths_A": [5.159, 5.159, 5.159], "face": "(110)", "cells_in_the_ending": 1, "outer_planes_before_relaxing": "Nb₂, Nb₂ at 0.9 Å, Pt₂ at 1.8 Å, Nb₂ at 2.7 Å", "bare_work_function_eV": 3.97}, "fit": "3 cells of Nb₃Pt(110) on 4 of CdTe(110), with [1-11] along [1-10], in 120.5 Å² and 176 atoms; the film is strained by +3.3% and +3.3% in the plane and −3.5% along its normal", "values": {"electron_barrier_eV": 0.18, "hole_barrier_eV": 1.11, "work_of_separation_J_per_m2": 2.09, "shortest_distance_across_A": 2.77, "interface_dipole_eV": -0.37}, "standard_errors": {"electron_barrier_eV": 0.2, "hole_barrier_eV": 0.2}, "definitions": {"electron_barrier_eV": "The substrate's conduction edge less the Fermi level.", "hole_barrier_eV": "The Fermi level less the substrate's valence edge.", "work_of_separation_J_per_m2": "The energy to part the interface into two relaxed slabs, with the film still strained.", "shortest_distance_across_A": "The shortest distance between an atom of the substrate and one of the film.", "interface_dipole_eV": "How far joining raises the film's levels against the substrate's, from where a common vacuum level puts them.", "standard_errors": "Rough allowances for tied endings, a field in a slab or charge in r²SCAN's bands. They aren't statistical, and leave out the method's own error."}, "search": ["the learned potential PET-MAD, with D3's dispersion, relaxed 30 placings of 3 pairs of endings, and has a work of separation of 2.16 J/m² for this one", "CdTe ends, before relaxing and in one cell of its face, in CdTe, CdTe at 2.3 Å", "Nb₃Pt ends, before relaxing and in one cell of its face, in Nb₂, Nb₂ at 0.9 Å, Pt₂ at 1.8 Å, Nb₂ at 2.7 Å"], "other_endings": ["in the same DFT with Nb₃Pt ending in Pt₂, Nb₂ at 0.9 Å, Nb₂ at 1.8 Å, Nb₂ at 2.7 Å, which ranks 0.18 J/m² behind: electron barrier 0.04 eV, hole barrier 1.25 eV, dipole +0.55 eV and work of separation 2.03 J/m²", "in the same DFT with Nb₃Pt ending in Nb₂, Pt₂ at 0.9 Å, Nb₂ at 1.8 Å, Nb₂ at 2.7 Å, which ranks 0.29 J/m² behind: electron barrier 0.25 eV, hole barrier 1.04 eV, dipole −0.48 eV and work of separation 1.79 J/m²"], "bonding": "shortest distance across 2.77 Å (Pt–Cd, the film's atom first); contacts within 1.17 times their covalent radii and 0.7 Å of both atoms' shortest: Pt–Cd 3.3 per nm² at 2.77–2.87 Å, Pt–Te 1.7 per nm² at 2.80–3.00 Å, Nb–Cd 18.3 per nm² at 2.80–3.47 Å, Nb–Te 14.9 per nm² at 2.83–3.26 Å", "structure": {"cell_A": [[9.23, 0.0, 0.0], [0.0, 13.054, 0.0], [0.0, 0.0, 50.4]], "symbols": "Cd Te Cd Te Cd Te Cd Te Cd Te Cd Te Cd Te Cd Te Cd Te Cd Te Cd Te Cd Te Cd Te Cd Te Cd Te Cd Te Cd Te Cd Te Cd Te Cd Te Cd Te Cd Te Cd Te Cd Te Cd Te Cd Te Cd Te Cd Te Cd Te Cd Te Cd Te Cd Te Cd Te Cd Te Cd Te Cd Te Cd Te Cd Te Cd Te Cd Te Nb Nb Pt Pt Nb Nb Nb Nb Nb Nb Pt Pt Nb Nb Nb Nb Nb Nb Pt Pt Nb Nb Nb Nb Nb Nb Pt Pt Nb Nb Nb Nb Nb Nb Pt Pt Nb Nb Nb Nb Nb Nb Pt Pt Nb Nb Nb Nb Nb Nb Pt Pt Nb Nb Nb Nb Nb Nb Pt Pt Nb Nb Nb Nb Nb Nb Pt Pt Nb Nb Nb Nb Nb Nb Pt Pt Nb Nb Nb Nb Nb Nb Pt Pt Nb Nb Nb Nb Nb Nb Pt Pt Nb Nb Nb Nb", "substrate_atoms": 80, "positions_from_the_learned_potential_A": [[2.3, 3.73, 8.39], [9.23, 5.04, 7.59], [9.23, 12.99, 10.01], [2.3, 1.58, 10.14], [2.31, 3.26, 12.4], [0.0, 4.9, 12.4], [0.0, 6.53, 14.71], [2.31, 1.63, 14.71], [2.31, 3.26, 17.01], [0.0, 4.9, 17.01], [0.0, 0.0, 19.32], [2.31, 1.63, 19.32], [2.31, 3.26, 21.63], [0.0, 4.9, 21.63], [0.0, 0.0, 23.94], [2.31, 1.63, 23.94], [2.47, 3.11, 26.35], [0.15, 4.77, 26.18], [0.23, 10.07, 28.88], [2.9, 1.32, 28.81], [2.3, 10.26, 8.39], [9.23, 11.57, 7.59], [9.23, 6.46, 10.01], [2.3, 8.11, 10.14], [2.31, 9.79, 12.4], [0.0, 11.42, 12.4], [0.0, 13.05, 14.71], [2.31, 8.16, 14.71], [2.31, 9.79, 17.01], [0.0, 11.42, 17.01], [0.0, 6.53, 19.32], [2.31, 8.16, 19.32], [2.31, 9.79, 21.63], [0.0, 11.42, 21.63], [0.0, 6.53, 23.94], [2.31, 8.16, 23.94], [2.21, 10.1, 25.93], [9.14, 11.77, 26.51], [0.12, 5.81, 28.78], [2.68, 7.86, 28.05], [6.92, 3.73, 8.39], [4.61, 5.04, 7.59], [4.61, 12.99, 10.01], [6.92, 1.58, 10.14], [6.92, 3.26, 12.4], [4.62, 4.9, 12.4], [4.62, 6.53, 14.71], [6.92, 1.63, 14.71], [6.92, 3.26, 17.01], [4.62, 4.9, 17.01], [4.62, 0.0, 19.32], [6.92, 1.63, 19.32], [6.92, 3.26, 21.63], [4.62, 4.9, 21.63], [4.62, 0.0, 23.94], [6.92, 1.63, 23.94], [6.97, 3.28, 26.16], [4.67, 4.91, 26.36], [3.6, 10.67, 28.93], [6.83, 1.93, 28.79], [6.92, 10.26, 8.39], [4.61, 11.57, 7.59], [4.61, 6.46, 10.01], [6.92, 8.11, 10.14], [6.92, 9.79, 12.4], [4.62, 11.42, 12.4], [4.62, 13.05, 14.71], [6.92, 8.16, 14.71], [6.92, 9.79, 17.01], [4.62, 11.42, 17.01], [4.62, 6.53, 19.32], [6.92, 8.16, 19.32], [6.92, 9.79, 21.63], [4.62, 11.42, 21.63], [4.62, 6.53, 23.94], [6.92, 8.16, 23.94], [6.89, 10.17, 25.86], [4.56, 11.64, 26.38], [6.13, 5.44, 28.82], [6.93, 8.28, 28.09], [3.95, 0.81, 42.81], [2.95, 11.31, 42.8], [0.91, 12.55, 41.92], [5.79, 12.34, 41.92], [8.0, 10.77, 41.38], [4.83, 9.74, 41.37], [3.34, 12.41, 40.26], [4.85, 1.55, 40.27], [6.49, 11.83, 39.47], [6.34, 8.67, 39.47], [4.12, 10.23, 38.62], [2.54, 1.56, 38.62], [4.87, 12.96, 37.72], [1.79, 11.88, 37.72], [6.41, 10.25, 36.84], [7.94, 12.42, 36.84], [3.33, 1.0, 35.95], [3.33, 10.79, 35.96], [1.02, 12.42, 35.08], [5.64, 12.42, 35.07], [7.94, 10.77, 34.19], [4.87, 9.68, 34.18], [3.35, 12.4, 33.31], [4.87, 1.54, 33.29], [6.35, 11.88, 32.46], [6.44, 8.6, 32.41], [4.06, 10.26, 31.61], [2.56, 1.51, 31.76], [5.01, 0.03, 30.52], [1.82, 12.04, 30.69], [6.48, 10.32, 30.07], [7.95, 12.49, 29.85], [7.03, 5.16, 42.81], [6.03, 2.6, 42.8], [3.99, 3.84, 41.92], [8.86, 3.64, 41.92], [1.85, 2.07, 41.38], [7.91, 1.04, 41.37], [6.42, 3.71, 40.26], [7.93, 5.91, 40.27], [0.33, 3.13, 39.47], [0.18, 13.02, 39.47], [7.2, 1.53, 38.62], [5.62, 5.91, 38.62], [7.95, 4.26, 37.72], [4.86, 3.18, 37.72], [0.25, 1.55, 36.84], [1.79, 3.72, 36.84], [6.4, 5.35, 35.95], [6.41, 2.08, 35.96], [4.1, 3.71, 35.08], [8.71, 3.72, 35.07], [1.78, 2.1, 34.24], [7.97, 0.98, 34.24], [6.4, 3.71, 33.31], [7.93, 5.89, 33.31], [0.25, 3.19, 32.46], [0.24, 12.92, 32.46], [7.19, 1.47, 31.75], [5.63, 5.86, 31.55], [7.81, 4.09, 30.72], [4.8, 3.03, 30.58], [0.23, 1.55, 30.01], [1.81, 3.69, 30.11], [0.87, 9.51, 42.81], [9.11, 6.96, 42.8], [7.06, 8.19, 41.92], [2.71, 7.99, 41.92], [4.92, 6.42, 41.38], [1.75, 5.39, 41.37], [0.27, 8.06, 40.26], [1.78, 10.26, 40.27], [3.41, 7.48, 39.47], [3.26, 4.32, 39.47], [1.04, 5.88, 38.62], [8.7, 10.26, 38.62], [1.79, 8.61, 37.72], [7.94, 7.53, 37.72], [3.33, 5.9, 36.84], [4.86, 8.07, 36.84], [0.25, 9.7, 35.95], [0.26, 6.43, 35.96], [7.17, 8.07, 35.08], [2.56, 8.07, 35.07], [4.88, 6.43, 34.17], [1.77, 5.37, 34.16], [0.24, 8.08, 33.34], [1.8, 10.25, 33.35], [3.29, 7.52, 32.44], [3.37, 4.26, 32.45], [0.98, 5.93, 31.53], [8.77, 10.28, 31.6], [1.76, 8.63, 30.72], [7.99, 7.5, 30.69], [3.27, 5.81, 29.92], [4.81, 8.04, 30.0]], "relaxed_positions_A": [[2.3, 3.73, 8.39], [9.23, 5.04, 7.59], [9.23, 12.99, 10.01], [2.3, 1.58, 10.14], [2.31, 3.26, 12.4], [0.0, 4.9, 12.4], [0.0, 6.53, 14.71], [2.31, 1.63, 14.71], [2.31, 3.26, 17.01], [0.0, 4.9, 17.01], [0.0, 0.0, 19.32], [2.31, 1.63, 19.32], [2.31, 3.26, 21.63], [0.0, 4.9, 21.63], [0.0, 0.0, 23.94], [2.31, 1.63, 23.94], [2.01, 2.9, 26.95], [-0.0, 4.81, 26.09], [0.99, 9.82, 28.78], [3.72, 0.87, 28.86], [2.3, 10.26, 8.39], [9.23, 11.57, 7.59], [9.23, 6.46, 10.01], [2.3, 8.11, 10.14], [2.31, 9.79, 12.4], [0.0, 11.42, 12.4], [0.0, 13.05, 14.71], [2.31, 8.16, 14.71], [2.31, 9.79, 17.01], [0.0, 11.42, 17.01], [0.0, 6.53, 19.32], [2.31, 8.16, 19.32], [2.31, 9.79, 21.63], [0.0, 11.42, 21.63], [0.0, 6.53, 23.94], [2.31, 8.16, 23.94], [2.38, 10.09, 25.94], [9.34, 11.75, 26.57], [1.01, 5.65, 28.68], [3.44, 7.71, 27.83], [6.92, 3.73, 8.39], [4.61, 5.04, 7.59], [4.61, 12.99, 10.01], [6.92, 1.58, 10.14], [6.92, 3.26, 12.4], [4.62, 4.9, 12.4], [4.62, 6.53, 14.71], [6.92, 1.63, 14.71], [6.92, 3.26, 17.01], [4.62, 4.9, 17.01], [4.62, 0.0, 19.32], [6.92, 1.63, 19.32], [6.92, 3.26, 21.63], [4.62, 4.9, 21.63], [4.62, 0.0, 23.94], [6.92, 1.63, 23.94], [6.89, 3.19, 26.22], [4.53, 4.65, 26.48], [4.43, 10.42, 28.84], [7.55, 1.7, 28.66], [6.92, 10.26, 8.39], [4.61, 11.57, 7.59], [4.61, 6.46, 10.01], [6.92, 8.11, 10.14], [6.92, 9.79, 12.4], [4.62, 11.42, 12.4], [4.62, 13.05, 14.71], [6.92, 8.16, 14.71], [6.92, 9.79, 17.01], [4.62, 11.42, 17.01], [4.62, 6.53, 19.32], [6.92, 8.16, 19.32], [6.92, 9.79, 21.63], [4.62, 11.42, 21.63], [4.62, 6.53, 23.94], [6.92, 8.16, 23.94], [7.14, 10.14, 25.87], [4.76, 11.51, 26.21], [7.0, 5.26, 28.7], [7.62, 8.1, 27.93], [4.73, 0.54, 42.7], [3.73, 11.04, 42.7], [1.69, 12.27, 41.81], [6.57, 12.07, 41.81], [8.78, 10.5, 41.27], [5.61, 9.47, 41.26], [4.12, 12.14, 40.16], [5.63, 1.28, 40.16], [7.27, 11.56, 39.36], [7.12, 8.4, 39.36], [4.9, 9.96, 38.51], [3.32, 1.29, 38.51], [5.65, 12.69, 37.61], [2.57, 11.61, 37.61], [7.19, 9.98, 36.73], [8.72, 12.15, 36.73], [4.11, 0.73, 35.85], [4.11, 10.52, 35.85], [1.8, 12.15, 34.97], [6.42, 12.15, 34.97], [8.69, 10.5, 34.1], [5.64, 9.4, 34.09], [4.12, 12.12, 33.14], [5.65, 1.28, 33.19], [7.14, 11.59, 32.32], [7.22, 8.34, 32.26], [4.84, 9.91, 31.53], [3.38, 1.29, 31.6], [5.78, -0.35, 30.49], [2.53, 11.74, 30.56], [7.24, 10.04, 29.96], [8.71, 12.23, 29.57], [7.81, 4.89, 42.7], [6.81, 2.33, 42.7], [4.77, 3.57, 41.81], [9.64, 3.37, 41.81], [2.63, 1.8, 41.27], [8.69, 0.77, 41.26], [7.2, 3.44, 40.16], [8.71, 5.63, 40.16], [1.11, 2.86, 39.36], [0.96, 12.75, 39.36], [7.98, 1.26, 38.51], [6.4, 5.64, 38.51], [8.73, 3.99, 37.61], [5.64, 2.9, 37.61], [1.03, 1.28, 36.73], [2.57, 3.45, 36.73], [7.18, 5.08, 35.85], [7.19, 1.81, 35.85], [4.88, 3.44, 34.97], [9.49, 3.44, 34.97], [2.56, 1.83, 34.12], [8.75, 0.73, 34.11], [7.2, 3.43, 33.1], [8.73, 5.61, 33.11], [1.02, 2.86, 32.27], [1.06, 12.71, 32.3], [7.96, 1.11, 31.58], [6.31, 5.66, 31.46], [8.64, 3.86, 30.59], [5.61, 2.89, 30.44], [1.0, 1.31, 29.76], [2.62, 3.45, 29.91], [1.65, 9.24, 42.7], [9.89, 6.68, 42.7], [7.84, 7.92, 41.81], [3.49, 7.72, 41.81], [5.7, 6.15, 41.27], [2.53, 5.12, 41.26], [1.05, 7.79, 40.16], [2.56, 9.99, 40.16], [4.19, 7.21, 39.36], [4.04, 4.05, 39.36], [1.82, 5.61, 38.51], [9.48, 9.99, 38.51], [2.57, 8.34, 37.61], [8.72, 7.26, 37.61], [4.11, 5.63, 36.73], [5.64, 7.8, 36.73], [1.03, 9.43, 35.85], [1.04, 6.16, 35.85], [7.95, 7.8, 34.97], [3.34, 7.8, 34.97], [5.64, 6.16, 34.07], [2.56, 5.08, 34.06], [1.01, 7.82, 33.16], [2.56, 9.98, 33.19], [4.05, 7.25, 32.27], [4.17, 4.0, 32.3], [1.85, 5.61, 31.43], [9.54, 10.09, 31.51], [2.49, 8.21, 30.51], [8.77, 7.36, 30.51], [4.12, 5.43, 29.47], [5.51, 7.75, 29.8]], "largest_force_eV_per_A": 0.078}, "notes_on_the_results": {"warnings": ["The Fermi level has reached r²SCAN's own conduction band, whose carriers hold it back, so the barriers are less sure. The edges are read just behind the relaxed atoms.", "The interface has rearranged, moving an atom of Cd in CdTe by 3.4 Å. The work includes that, and another search could end elsewhere."]}, "run_times": ["structure search with the learned potential PET-MAD and D3 (176 atoms): 336 s on 16 vCPUs (AMD EPYC).", "r²SCAN+rVV10 potentials and edges of a bulk crystal in our DFT code (2 atoms): 4 s on 16 vCPUs (AMD EPYC).", "HSE06 band edges of a bulk crystal in our DFT code (2 atoms): 9 s on 16 vCPUs (AMD EPYC).", "r²SCAN+rVV10 relaxation of a slab in our DFT code, 9 runs (80 to 176 atoms): 85 to 3,707 s each on 16 vCPUs (AMD EPYC, Intel Xeon).", "r²SCAN+rVV10 single point of a slab in our DFT code, 3 runs (176 atoms): 379 to 470 s each on 60 vCPUs (AMD EPYC).", "r²SCAN+rVV10 single point of a slab in our DFT code, 4 runs (80 to 96 atoms): 87 to 216 s each on 16 vCPUs (AMD EPYC, Intel Xeon)."]}